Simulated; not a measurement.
{"property": "cleavage", "host": "CeO2", "host_structure": "fluorite-type", "plane": "(1 1 0)", "series": ["The cleavage of fluorite-type CeO2", "The cleavage of fluorite-type crystals on (1 1 0)"], "definition": "The work of separation is the energy to part the crystal at a cut, per unit area, and so is the sum of the two new faces' energies. The rigid one moves the two sides apart with no atom relaxed, and the traction is its slope with the opening. The cut is the one with the lowest relaxed work that was found in the plane's own cell, and the lowest work also counts any wider cell that was searched. Griffith's toughness is the stress intensity at which a sharp mode-I crack on this plane releases the lowest work, by anisotropic elasticity in plane strain. It is given as a range over the directions of the crack's front. It leaves out lattice trapping and plastic flow, so a ductile metal's real toughness is far higher. The z axis is the plane's normal, so a slab's upper face is (1 1 0).", "method": "r²SCAN in VASP 6.6.1 (a patched build), on 24 atoms that are 15.4 Å thick, in a cell of 3.85 × 5.44 Å, with about 12.5 Å of vacuum once they're apart. The learned potential PET-MAD ranked 3 cuts of the plane's own cell, and searched the lowest for other forms, in 36 relaxations from shakes and bursts of heat. It searched 3 doubled cells and the 2×2 one likewise, for reconstructions and stepped cuts, in 4130 more. r²SCAN then relaxed the starts that are listed, and every value and structure here is DFT's. No atom was added or removed, and a reconstruction of a longer period would be missed. Forms in which N or O pairs as in a molecule were left out, where there was any other. Proposed forms in which a layer peels off were left out, since in a metastable crystal they begin another phase. So were clean faces on which the search's heat or hard shakes had put an atom on another element's site, or sunk one metal below another, which takes diffusion. The slab's middle, with 6 of its atoms, was held as in the crystal. The rest was relaxed on 12 k-points, and the energy is on 32 k-points, with Gaussian smearing of 0.07 eV and, where its faces differ, a dipole correction. A relaxation had that only if the slab has a gap and its two vacuum levels differ by over 1 eV. The closed cell has the same points in the plane, and its cut was opened by lengthening its third vector. All values are from plane waves to 600 eV and the PAW datasets Ce_GW and O_GW_new. Stresses were corrected for the basis's Pulay stress. Moments, parallel on each face, were tried on the atoms that lose bonds, in the rigid cut and in any low slab with a gap under 0.6 eV. A magnetic state is given if it's over 4 meV lower, so where moments are just setting in, a traction can be too high by a few per cent of the peak. PBEsol and r²SCAN+rVV10 repeated the key energies, and the traction at r²SCAN's peak, as single points on its structures, strained to their own lattices, but for r²SCAN+rVV10, which is on r²SCAN's. HSE06 repeated the relaxed work on the unstrained structures and 12 k-points, with r²SCAN's change to the finer mesh added. The other functionals had the starting moments of r²SCAN's magnetic states, and tried no others. Bader's charges are from critic2. Neighbours are listed out to 2.87 Å, or to 1.22 times the nearest one's distance if that is more, and gaps are those on the k-mesh. There is no spin–orbit coupling, zero-point motion or temperature.", "known_errors": "On the cases calculated so far, the main method missed its check against published measurements, most of them taken from abstracts or at second hand: Griffith's toughness was off by 31% (0.18 MPa√m) at the median of 37 measured planes of brittle crystals, and too low in 25, and the order was right in 92% of the pairs whose measurements differ by over 30%. The plane of lowest toughness was one that is seen to cleave most readily in 36 of 47 crystals. In a sample of planes, a finer k-mesh or a thicker slab moved the work by under 1%, but by 3% where a face reconstructs deeply. Single points in a second code, our DFT code, on the same structures gave most works within 2%, and all within about 4%. With dispersion a slab still attracts its images: twice the vacuum raised such functionals' works by up to 0.013 J/m², which is 3% of a layered crystal's. A harder search of the wider cells was then added wherever a wider form competes, except in metallic elements, but such a plane may have a still lower one. The traction is that of the cut of the lowest rigid work, and on the learned potential another cut's peak is over 10% lower in 4% of planes.", "doubts": ["Some of these results are doubtful; see the notes after them."], "rigid_work_of_separation_J_per_m2": {"r2SCAN": 2.98, "PBEsol": 2.81, "r2SCAN+rVV10": 3.41}, "relaxed_work_of_separation_J_per_m2": {"r2SCAN": 2.45, "PBEsol": 2.31, "r2SCAN+rVV10": 2.87, "HSE06": 2.34}, "relaxed_work_of_separation_in_a_wider_cell_J_per_m2": {"r2SCAN": 2.21, "PBEsol": 2.08, "r2SCAN+rVV10": 2.66, "HSE06": 2.07}, "agreement_on_the_lowest_work": "The methods span 0.59 J/m², or 26% of their mean size.", "peak_traction_GPa": {"r2SCAN": 20.3, "PBEsol": 20.2, "r2SCAN+rVV10": 21.8}, "agreement_on_the_traction": "The methods span 1.6 GPa, or 8% of their mean size.", "opening_at_the_peak_r2SCAN_ang": 0.52, "Griffith_toughness_r2SCAN_MPa_sqrt_m": [0.68, 0.73], "stiffness_along_the_normal_r2SCAN_GPa": 288, "cut": {"bonds_broken_in_the_cell": "4 Ce–O of 2.36 Å, 4 O–O of 2.72 Å", "outermost_atoms": "1 Ce + 2 O on both faces", "gap_between_its_atomic_planes_ang": 1.92, "bonds_broken_per_nm2": 38.2, "rigid_work_per_broken_bond_r2SCAN_eV": 0.49}, "perfect_crystal_r2SCAN": {"space_group": "Fm-3m (225)", "conventional_cell_to_which_the_indices_refer": {"a_ang": 5.44}, "gap_eV": 2.16, "atoms": [{"element": "Ce", "neighbours_ang": "8 O at 2.356", "bader_charge_e": 2.39}, {"element": "O", "neighbours_ang": "4 Ce at 2.356, 6 O at 2.720", "bader_charge_e": -1.19}]}, "rigid_opening_r2SCAN": {"columns": ["opening_ang", "energy_J_per_m2", "traction_GPa", "gap_eV"], "rows": ["0 | 0.0 | 0.01 | 2.16", "0.15 | 0.099 | 12.0 | 2.07", "0.3 | 0.33 | 18.0 | 1.95", "0.45 | 0.619 | 20.1 | 1.85", "0.52 | 0.761 | 20.3 | 1.82", "0.6 | 0.923 | 20.1 | 1.78", "0.8 | 1.308 | 18.2 | 1.7", "1.05 | 1.722 | 14.9 | 1.61", "1.4 | 2.16 | 10.4 | 1.54", "1.9 | 2.55 | 5.67 | 1.49", "2.6 | 2.81 | 2.29 | 1.47", "3.6 | 2.933 | 0.54 | 1.46", "apart | 2.975 | – | 1.46"]}, "starts_on_the_coarser_mesh_r2SCAN": [{"start": "the rigid cut", "work_J_per_m2": 2.45, "ended": "as the one given"}, {"start": "a shake of the best", "work_J_per_m2": 2.45}, {"start": "the potential's lowest", "cells": 2, "cut": "another, which is stepped", "work_J_per_m2": 2.21, "ended": "as the one given"}, {"start": "a shake of the best", "cells": 2, "cut": "another, which is stepped", "work_J_per_m2": 2.21}], "relaxed_slab_r2SCAN": {"slab_gap_eV": 1.75, "ionisation_energy_of_the_highest_filled_level_which_may_be_a_surface_state_eV": 5.07, "outermost_atoms_of_either_face": [{"element": "O", "depth_ang": 0.0, "moved_outwards_ang": -0.04, "moved_sideways_ang": 0.07, "neighbours_ang": "1 Ce at 2.293, 2 Ce at 2.318, 1 O at 2.576, 2 O at 2.691, 1 O at 2.864", "bader_charge_e": -1.16}, {"element": "Ce", "depth_ang": 0.13, "moved_outwards_ang": -0.18, "moved_sideways_ang": 0.0, "neighbours_ang": "2 O at 2.212, 4 O at 2.318", "bader_charge_e": 2.32}, {"element": "Ce", "depth_ang": 1.79, "moved_outwards_ang": 0.09, "moved_sideways_ang": 0.0, "neighbours_ang": "2 O at 2.293, 4 O at 2.362, 2 O at 2.430", "bader_charge_e": 2.39}, {"element": "O", "depth_ang": 1.88, "moved_outwards_ang": 0.0, "moved_sideways_ang": 0.01, "neighbours_ang": "1 Ce at 2.212, 2 Ce at 2.362, 1 Ce at 2.378, 2 O at 2.691, 1 O at 2.705, 2 O at 2.719, 1 O at 2.735", "bader_charge_e": -1.19}], "structure": {"cell_ang": [[3.847, 0.0, 0.0], [0.0, 5.44, 0.0], [0.0, 0.0, 26.0]], "atoms_ang": ["Ce 3.847 5.440 6.426", "O 1.923 1.288 6.294", "O -1.923 -6.728 6.294", "Ce 5.770 8.160 8.085", "O 3.847 4.087 8.176", "O 0.000 -4.087 8.176", "Ce 7.693 10.880 10.132", "O 5.770 6.798 10.097", "O 1.923 -1.358 10.097", "Ce 9.616 13.600 12.020", "O 7.693 9.520 12.020", "O 3.847 1.360 12.020", "Ce 11.540 16.320 13.943", "O 9.616 12.240 13.943", "O 5.770 4.080 13.943", "Ce 13.463 19.040 15.831", "O 11.540 14.958 15.866", "O 7.693 6.802 15.866", "Ce 15.386 21.760 17.878", "O 13.463 17.687 17.788", "O 9.616 9.512 17.788", "Ce 17.310 24.480 19.537", "O 15.386 20.328 19.669", "O 11.540 12.312 19.669"]}}, "slab_in_the_wider_cell_r2SCAN": {"cell": "3.85 × 10.88 Å", "sort": "a stepped cut, which shares the atoms otherwise between the sides", "slab_gap_eV": 2.03, "ionisation_energy_of_the_highest_filled_level_which_may_be_a_surface_state_eV": 5.79, "outermost_atoms_of_either_face": [{"element": "O", "depth_ang": 0.0, "neighbours_ang": "1 Ce at 2.318, 2 Ce at 2.349, 1 O at 2.684, 2 O at 2.697", "bader_charge_e": -1.19}, {"element": "Ce", "depth_ang": 0.14, "neighbours_ang": "2 O at 2.187, 4 O at 2.349", "bader_charge_e": 2.32}, {"element": "O", "depth_ang": 1.83, "neighbours_ang": "2 Ce at 2.285, 1 Ce at 2.351, 1 O at 2.641, 2 O at 2.707", "bader_charge_e": -1.17}, {"element": "Ce", "depth_ang": 1.87, "neighbours_ang": "2 O at 2.285, 2 O at 2.315, 1 O at 2.326, 2 O at 2.384", "bader_charge_e": 2.37}, {"element": "O", "depth_ang": 1.89, "neighbours_ang": "1 Ce at 2.187, 1 Ce at 2.329, 2 Ce at 2.384, 1 O at 2.609, 1 O at 2.641, 4 O at 2.693", "bader_charge_e": -1.17}], "structure": {"cell_ang": [[3.847, 0.0, 0.0], [0.0, 10.88, 0.0], [0.0, 0.0, 27.9]], "atoms_ang": ["Ce -3.847 5.439 6.475", "O -3.847 4.135 8.231", "O 1.923 -6.783 6.340", "Ce -5.770 13.606 8.210", "O -1.923 6.781 6.340", "O 0.000 1.494 8.168", "Ce -5.770 8.151 8.210", "O -5.770 6.808 10.110", "O 0.000 -4.137 8.231", "Ce -7.693 16.319 10.160", "O -3.847 9.384 8.168", "O -1.923 4.069 10.110", "Ce -7.693 10.879 9.982", "O -7.693 9.519 12.020", "O -1.923 -1.353 10.068", "Ce -9.616 19.039 12.020", "O -5.770 12.231 10.068", "O -3.847 6.799 12.020", "Ce -9.616 13.599 12.020", "O -9.616 12.239 13.944", "O -3.847 1.359 12.020", "Ce -11.540 21.759 13.944", "O -7.693 14.959 12.020", "O -5.770 9.519 13.944", "Ce -11.540 16.319 13.944", "O -11.540 14.959 15.867", "O -5.770 4.079 13.944", "Ce -13.463 24.478 15.867", "O -9.616 17.679 13.944", "O -7.693 12.239 15.867", "Ce -13.463 19.039 15.867", "O -13.463 17.671 17.819", "O -7.693 6.799 15.867", "Ce -15.386 27.198 17.905", "O -11.540 20.399 15.867", "O -9.616 14.966 17.819", "Ce -15.386 21.759 17.727", "O -15.386 20.454 19.656", "O -9.616 9.509 17.777", "Ce -17.310 29.926 19.677", "O -13.463 23.128 17.777", "O -11.540 17.814 19.719", "Ce -17.310 24.471 19.677", "O -17.310 23.101 21.547", "O -11.540 12.183 19.656", "Ce -19.233 32.638 21.412", "O -15.386 25.703 19.719", "O -13.463 20.416 21.547"]}}, "notes_on_the_results": {"doubts": ["The wider slab's relaxation reaches its held middle, whose bonds changed by up to 4.0% and whose forces reach 0.6 eV/Å. So a thicker slab may give a lower work."]}, "run_times": ["r²SCAN relaxation of the crystal, in VASP (3 atoms): 146 s on 16 vCPUs (AMD EPYC).", "a search of cuts and their faces on the learned potential PET-MAD (24 atoms): 134 s on 16 vCPUs (AMD EPYC).", "r²SCAN relaxation of a slab, in VASP, 2 runs (24 atoms): 1,343 to 5,191 s each on 16 vCPUs (AMD EPYC).", "r²SCAN relaxation of a slab, from a shake, in VASP (24 atoms): 6,423 s on 16 vCPUs (Intel Xeon).", "r²SCAN single point of the closed cell, in VASP, 2 runs (24 atoms): 245 to 365 s each on 16 vCPUs (AMD EPYC, Intel Xeon).", "r²SCAN single point of a slab, in VASP, 3 runs (24 atoms): 1,833 to 5,881 s each on 16 vCPUs (AMD EPYC).", "r²SCAN single point of a partly opened cut, in VASP, 11 runs (24 atoms): 607 to 3,543 s each on 16 vCPUs (AMD EPYC, Intel Xeon).", "PBEsol relaxation of the crystal, in VASP (3 atoms): 25 s on 16 vCPUs (AMD EPYC).", "PBEsol single point of the closed cell, in VASP (24 atoms): 415 s on 16 vCPUs (AMD EPYC).", "PBEsol single point of a slab, in VASP, 2 runs (24 atoms): 1,307 to 1,403 s each on 16 vCPUs (AMD EPYC).", "PBEsol single point of a partly opened cut, in VASP (24 atoms): 701 s on 16 vCPUs (AMD EPYC).", "r²SCAN+rVV10 single point of the closed cell, in VASP (24 atoms): 317 s on 16 vCPUs (Intel Xeon).", "r²SCAN+rVV10 single point of a slab, in VASP, 2 runs (24 atoms): 1,229 to 6,290 s each on 16 vCPUs (AMD EPYC).", "r²SCAN+rVV10 single point of a partly opened cut, in VASP (24 atoms): 3,072 s on 16 vCPUs (Intel Xeon).", "HSE06 single point of the closed cell, in VASP (24 atoms): 1,865 s on 32 vCPUs (Intel Xeon).", "HSE06 single point of a slab, in VASP, 3 runs (24 to 48 atoms): 5,368 to 11,929 s each on 32 vCPUs (AMD EPYC).", "a search of faces in a wider cell on the learned potential PET-MAD, 8 runs (48 to 96 atoms): 1,369 to 12,529 s each on 16 vCPUs (AMD EPYC, Intel Xeon).", "r²SCAN relaxation of a slab, in VASP, 3 runs (48 atoms): 2,298 to 12,700 s each on 32 vCPUs (AMD EPYC, Intel Xeon).", "r²SCAN relaxation of a slab, from a shake, in VASP (48 atoms): 6,112 s on 32 vCPUs (AMD EPYC).", "r²SCAN single point of a slab, in VASP, 4 runs (48 atoms): 2,154 to 9,392 s each on 32 vCPUs (AMD EPYC, Intel Xeon).", "PBEsol single point of a slab, in VASP, 2 runs (48 atoms): 2,355 to 3,088 s each on 32 vCPUs (Intel Xeon).", "r²SCAN+rVV10 single point of a slab, in VASP, 2 runs (48 atoms): 2,336 to 9,028 s each on 32 vCPUs (AMD EPYC, Intel Xeon).", "r²SCAN phonons and stiffness of the unstrained crystal, in VASP (24 atoms): 710 s on 32 vCPUs (AMD EPYC)."]}